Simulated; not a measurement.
{"film": "amorphous In–Ga–Zn oxide (In:Ga:Zn = 1:3:6)", "defect": "one H in an oxygen vacancy", "series": "Single H atoms in oxygen vacancies in amorphous In–Ga–Zn oxide (In:Ga:Zn = 1:3:6), from site to site", "method": "Plane-wave PAW DFT in our DFT code, at the one k-point (¼, ¼, ¼) and at the film's own fixed lattice. r²SCAN found the structures, with the middle of a smooth cutoff at 330 eV in the searches and then at 540 eV. HSE06, DD-PBE0 and HISS are single points at those structures, at 510 eV. DD-PBE0 has 1/ε∞ = 0.288 of exact exchange, by the film's calculated ε∞, and HISS is a double range-separated hybrid. An even number of electrons was relaxed without spin, and then tested for a lower magnetic state in r²SCAN, but in the hybrids only at saddles with a narrow gap. \"HSE06, relaxed\" is no single point, but has each structure converged again in HSE06. At each charge DFT relaxed starting structures about the site, and for a full shell that stayed there a learned potential proposed more. The lowest form at the site was taken, which needn't be the lowest in the cell. Where hops were searched, it then settled, step by step, into any lower minimum that it reaches with its electrons kept, either over less than 0.2 eV or, if that minimum is no hop away, by a way no higher than its lowest hop. Values are for the settled form unless they say otherwise. Only forms with the H on metal were searched, and a hydroxyl beside trapped electrons may lie lower. Further electrons count as the defect's if a metal within 4.2 Å of the H has a good share of them, so their trap may be a new bond beside it. Some starts at −1 moved metals or an O by 1 to 3 Å to make room for one, and how fast such a form arises is unknown. The learned potential followed up only the first round of those starts, and only where that gave a new or lower form. A hop moves an O or H by over 1.5 Å to another site, or changes what an H is bonded to. It keeps any trapped electrons at every minimum and saddle on its way, and in r²SCAN has a barrier back of at least 0.15 eV. Its barrier is r²SCAN's highest saddle over the start, with no zero-point energy or correction for images. Where it has several, those within 0.1 eV of that one were tested too, and some lower ones, as where its prefactor is large. Its rate adds the waiting time over any of them that lengthens the wait by a quarter or more in some method. An untested one may still be the slowest. A rate is along that one way, and counts no time in any minimum but the start. A hop's end may fall further. A single hop may be undone, so these aren't the activation energies of diffusion. Climbing-image nudged elastic bands (NEBs) ran towards the likeliest neighbouring minima. A saddle was sought at each hump, and any that converged was relaxed down both sides, until saddles, or NEBs with no hump, joined the two ends, or a few rounds had run. The lowest hops found are given, with each sort of end in turn. Rates are from harmonic transition-state theory with quantum modes and no thermal expansion, times Skodje and Truhlar's tunnelling factor for a parabolic barrier. A prefactor is one saddle's rate divided by exp(−barrier/kT), so it includes the zero-point energy, which the barrier leaves out. Every method's rate has r²SCAN's prefactor, in which any other mode within 15 cm⁻¹ of zero counts as 15. The modes are the whole cell's, at the lower cutoff. Structures and charges are r²SCAN's. In, Ga and Zn count as bonded to O within 2.65, 2.35 and 2.5 Å, and to H within 2.45, 2.2 and 2.25. A bond to O is broken or made if it passes that by 0.15 Å on both sides. Coordinates are in Å from the O, the vacant site, the H or the middle of two H.", "film's_making": "The film is modelled by 8 cubic, periodic and stoichiometric cells of 154 atoms, with no surface and no hydrogen of their own. A learned potential cooled each from a melt, at 10 K/ps from 1,900 to 700 K, at no pressure. r²SCAN relaxed the cells to zero pressure, though a cube keeps a shear stress of about 1 GPa, and aged them: it put a vacancy (neutral, and +2) or a proton at each O, or a hydride beside each metal atom, relaxed, undid that and relaxed again, and kept any form that was over 0.04 eV lower with no O–O or metal–metal bond. A wider search can still find lower ones. A sputtered or ALD film isn't made so, and its structure may differ.", "known_errors": "At 34 sites r²SCAN's search was repeated with twice the effort and another seed. Of their 50 lowest barriers, 37 stayed within 0.05 eV. The rest moved by a median of 24%, and three several-fold, mostly as the defect began in another form. At the full cutoff and with opposite finite differences, 12 hops' r²SCAN prefactors moved by 0.08 of a decade (root mean square; 20%), but the harmonic approximation itself wasn't tested. Converged again in cells eight times as large, in r²SCAN at the lower cutoff, 61 barriers moved by 0.10 eV (root mean square; 12% of their mean), and most where the defect rearranges the film widely. Nine more had saddles whose filled level lay over r²SCAN's conduction edge or within 0.3 eV of it, and at least four of those ionised. Even with their electrons kept at the defect, the nine fell by 25% on average (17% in HSE06 at those structures), and two by over 75%. At the same structures, 31 r²SCAN barriers differed in VASP by 0.05 eV (root mean square; 6%). Against the RPA at the same structures, 36 barriers of defects with H were on average 12% lower in r²SCAN, and 7 to 8% in HSE06 and DD-PBE0, while HISS's scattered by 12%. For 24 of bare vacancies, the root mean square difference was 5% in HSE06 and DD-PBE0, 10% in r²SCAN and 14% in HISS.", "lab_check": "We found no measured barrier or rate that is known to be this defect's, so these values are unchecked. Models of films' anneals and transistors' drift that were built on like calculations have missed their tests against measurements.", "cell": {"atoms": "In7 Ga21 Zn42 O84", "side_Å": 12.59, "film's_density_g/cm³": 5.44}, "site": "cell 7, site 91 (Zn4), an O that was chosen at random, apart from its cell's others", "charges": [{"charge": "+1", "start": {"vacant_O_site_in_the_perfect_film": {"its_metals_(and_how_many_O_each_has)": "Zn at 1.93 Å (4 O), Zn at 1.98 Å (4 O), Zn at 2.00 Å (4 O), Zn at 2.11 Å (4 O)", "Bader_charge_e": -1.26, "electron's_potential_energy_over_the_mean_at_O_eV": -0.01}, "hydrogen_is": "H on metal", "hydrogen": [{"nearest_O_Å": 2.866, "its_metals": "Zn at 1.64 Å (3 O), Zn at 1.69 Å (3 O)", "Bader_charge_e": -0.42}]}, "search": "36 relaxations at neighbouring places, 23 NEBs and 24 saddles", "hops": [{"hop": "from H on metal to a hydroxyl", "saddles_on_the_way": 1, "H_moves_Å": [2.03], "film's_change": {"furthest_move": "Zn by 0.67 Å", "move_over_0.5_Å": "1 Zn", "bonds_broken": "1 Zn–O", "bonds_made": "1 Zn–O"}, "saddle": {"its_unstable_mode_moves_most": "H", "hydrogen": [{"nearest_O_Å": 1.439, "next_O_Å": 2.81, "between_those_O_Å": 2.7, "nearest_O's_metals": "Zn at 1.91 Å (4 O), Zn at 2.03 Å (5 O), In at 2.11 Å (6 O)", "its_metals": "Zn at 1.75 Å (3 O), Zn at 2.04 Å (3 O)", "Bader_charge_e": 0.01}], "atoms_within_3.5_Å_of_the_moving_H_xyz": "H 0.00 0.00 0.00; O -0.46 1.06 -0.86; Zn 0.90 -1.06 -1.06; Zn 0.92 -0.95 1.55; Zn -1.53 2.03 0.37; O -2.72 0.49 0.51; O 2.26 0.29 -1.66; O -0.28 -1.12 -2.62; O -0.19 2.31 1.91; O 2.33 0.55 1.84; In 1.00 2.17 -1.90; Zn -1.67 0.79 -2.48; Zn -2.83 -1.40 0.50; Zn 3.14 0.75 0.07; Ga 1.64 2.33 1.71; O 2.23 2.59 -0.02; O 0.10 -0.78 3.40", "imaginary_wavenumber_cm⁻¹": 1319}, "end": {"hydrogen_is": "a hydroxyl", "hydrogen": [{"nearest_O_Å": 0.982, "next_O_Å": 2.5, "between_those_O_Å": 2.66, "nearest_O's_metals": "Zn at 1.93 Å (4 O), Zn at 2.05 Å (5 O), In at 2.14 Å (6 O)", "Bader_charge_e": 0.53}], "trapped_electrons": {"of_the_highest_filled_level": "Zn with 3 O has 21% (and gains 0.48 e), Zn with 3 O has 20% (and gains 0.61 e)", "closest_of_those_metals": "Zn–Zn at 2.52 Å, against 3.06 in the perfect film"}}, "end_over_the_start_eV": {"r²SCAN": 0.56, "HSE06": 0.58, "DD-PBE0": 0.63, "HISS": 0.79}, "barrier_eV": {"r²SCAN": 1.31, "HSE06": 1.44, "DD-PBE0": 1.51, "HISS": 1.74, "HSE06, relaxed": 1.44}, "barrier's_range_across_methods": {"eV": 0.42, "percent_of_their_mean": 28}, "zero-point_change_eV": -0.1, "rates": {"100 °C": {"prefactor_THz": 640.0, "log10_of_the_rate_per_second": {"r²SCAN": -2.9, "HSE06": -4.7, "DD-PBE0": -5.6, "HISS": -8.6, "HSE06, relaxed": -4.7}, "range_in_decades": 5.7, "H's_rate_over_D's": 4.3}, "250 °C": {"prefactor_THz": 170.0, "log10_of_the_rate_per_second": {"r²SCAN": 1.6, "HSE06": 0.3, "DD-PBE0": -0.4, "HISS": -2.5, "HSE06, relaxed": 0.3}, "range_in_decades": 4.1, "H's_rate_over_D's": 2.3}, "400 °C": {"prefactor_THz": 100.0, "log10_of_the_rate_per_second": {"r²SCAN": 4.2, "HSE06": 3.2, "DD-PBE0": 2.7, "HISS": 1.0, "HSE06, relaxed": 3.2}, "range_in_decades": 3.2, "H's_rate_over_D's": 1.8}}, "notes": ["At the end, relaxing in HSE06 led to another structure, with a move of 0.6 Å, so that has no value."]}, {"hop": "from H on metal to a hydroxyl", "saddles_on_the_way": 1, "H_moves_Å": [2.94], "film's_change": {"furthest_move": "Zn by 0.85 Å", "move_over_0.5_Å": "1 Zn", "bonds_broken": "1 In–O and 1 Zn–O", "bonds_made": "1 Zn–O"}, "saddle": {"its_unstable_mode_moves_most": "H", "hydrogen": [{"nearest_O_Å": 1.365, "next_O_Å": 2.6, "between_those_O_Å": 3.16, "nearest_O's_metals": "Zn at 1.92 Å (4 O), Ga at 1.94 Å (4 O), Zn at 2.00 Å (4 O)", "its_metals": "Zn at 1.74 Å (3 O), Zn at 2.19 Å (3 O)", "Bader_charge_e": 0.11}], "atoms_within_3.5_Å_of_the_moving_H_xyz": "H 0.00 0.00 0.00; O 0.81 -0.92 -0.61; Zn -1.13 1.24 -0.45; Zn -0.46 0.75 2.00; Zn -0.73 -1.87 -1.26; Zn 1.67 -1.42 1.13; O 0.63 2.16 -1.30; O 0.61 -0.73 2.51; Zn 1.55 2.54 0.41; O -1.91 0.75 -2.22; Ga 1.70 -1.13 -2.31; O 0.80 2.36 2.22; O 0.16 -0.97 -3.35", "imaginary_wavenumber_cm⁻¹": 1242}, "end": {"hydrogen_is": "a hydroxyl", "hydrogen": [{"nearest_O_Å": 1.02, "next_O_Å": 1.58, "between_those_O_Å": 2.6, "nearest_O's_metals": "Zn at 1.98 Å (4 O), Ga at 2.03 Å (4 O), Zn at 2.04 Å (4 O)", "Bader_charge_e": 0.62}], "trapped_electrons": {"of_the_highest_filled_level": "Zn with 3 O has 18% (and gains 0.58 e), Zn with 3 O has 17% (and gains 0.42 e), Zn with 3 O has 10% (and gains 0.22 e)", "closest_of_those_metals": "Zn–Zn at 2.52 Å, against 3.06 in the perfect film"}}, "end_over_the_start_eV": {"r²SCAN": 0.5, "HSE06": 0.49, "DD-PBE0": 0.56, "HISS": 0.75, "HSE06, relaxed": 0.48}, "barrier_eV": {"r²SCAN": 1.44, "HSE06": 1.55, "DD-PBE0": 1.62, "HISS": 1.82, "HSE06, relaxed": 1.55}, "barrier's_range_across_methods": {"eV": 0.38, "percent_of_their_mean": 24}, "zero-point_change_eV": -0.09, "rates": {"100 °C": {"prefactor_THz": 670.0, "log10_of_the_rate_per_second": {"r²SCAN": -4.6, "HSE06": -6.1, "DD-PBE0": -7.0, "HISS": -9.8, "HSE06, relaxed": -6.0}, "range_in_decades": 5.2, "H's_rate_over_D's": 3.8}, "250 °C": {"prefactor_THz": 210.0, "log10_of_the_rate_per_second": {"r²SCAN": 0.5, "HSE06": -0.6, "DD-PBE0": -1.2, "HISS": -3.3, "HSE06, relaxed": -0.6}, "range_in_decades": 3.7, "H's_rate_over_D's": 2.2}, "400 °C": {"prefactor_THz": 130.0, "log10_of_the_rate_per_second": {"r²SCAN": 3.4, "HSE06": 2.5, "DD-PBE0": 2.0, "HISS": 0.5, "HSE06, relaxed": 2.6}, "range_in_decades": 2.9, "H's_rate_over_D's": 1.8}}}, {"hop": "from H on metal to a hydroxyl", "saddles_on_the_way": 1, "H_moves_Å": [2.56], "film's_change": {"furthest_move": "Zn by 0.85 Å", "move_over_0.5_Å": "1 Zn and 1 O", "bonds_broken": "1 Zn–O"}, "saddle": {"its_unstable_mode_moves_most": "H", "hydrogen": [{"nearest_O_Å": 1.379, "next_O_Å": 2.57, "between_those_O_Å": 3.03, "nearest_O's_metals": "Zn at 1.93 Å (4 O), Zn at 2.06 Å (3 O), In at 2.12 Å (5 O)", "its_metals": "Zn at 1.69 Å (3 O), Zn at 2.17 Å (3 O)", "Bader_charge_e": 0.08}], "atoms_within_3.5_Å_of_the_moving_H_xyz": "H 0.00 0.00 0.00; O 0.85 -0.50 0.97; Zn 0.01 1.39 0.97; Zn -0.45 1.41 -1.59; Zn 2.26 -1.00 -0.25; O 1.49 -0.65 -1.99; Zn -0.13 -1.51 -2.30; O -0.84 1.40 2.71; O 1.42 2.75 1.11; In 1.10 -1.52 2.80", "imaginary_wavenumber_cm⁻¹": 1450}, "end": {"hydrogen_is": "a hydroxyl", "hydrogen": [{"nearest_O_Å": 0.971, "next_O_Å": 2.61, "between_those_O_Å": 3.04, "nearest_O's_metals": "Zn at 2.03 Å (4 O), Zn at 2.16 Å (3 O), In at 2.17 Å (5 O)", "Bader_charge_e": 0.58}], "trapped_electrons": {"of_the_highest_filled_level": "Zn with 3 O has 17% (and gains 0.52 e), Zn with 3 O has 16% (and gains 0.48 e), Zn with 3 O has 9% (and gains 0.21 e)", "closest_of_those_metals": "Zn–Zn at 2.52 Å, against 3.06 in the perfect film"}}, "end_over_the_start_eV": {"r²SCAN": 0.37, "HSE06": 0.36, "DD-PBE0": 0.42, "HISS": 0.6, "HSE06, relaxed": 0.36}, "barrier_eV": {"r²SCAN": 1.68, "HSE06": 1.78, "DD-PBE0": 1.86, "HISS": 2.09, "HSE06, relaxed": 1.79}, "barrier's_range_across_methods": {"eV": 0.41, "percent_of_their_mean": 22}, "zero-point_change_eV": -0.09, "rates": {"100 °C": {"prefactor_THz": 1700.0, "log10_of_the_rate_per_second": {"r²SCAN": -7.5, "HSE06": -8.9, "DD-PBE0": -9.9, "HISS": -13.0, "HSE06, relaxed": -8.9}, "range_in_decades": 5.5, "H's_rate_over_D's": 6.6}, "250 °C": {"prefactor_THz": 300.0, "log10_of_the_rate_per_second": {"r²SCAN": -1.7, "HSE06": -2.7, "DD-PBE0": -3.4, "HISS": -5.7, "HSE06, relaxed": -2.7}, "range_in_decades": 3.9, "H's_rate_over_D's": 2.4}, "400 °C": {"prefactor_THz": 180.0, "log10_of_the_rate_per_second": {"r²SCAN": 1.6, "HSE06": 0.9, "DD-PBE0": 0.3, "HISS": -1.4, "HSE06, relaxed": 0.9}, "range_in_decades": 3.1, "H's_rate_over_D's": 1.9}}}]}], "note_on_the_runs": "A run of rough relaxations has up to four, with the time of all and the steps of the longest.", "run_times": ["rough r²SCAN relaxations of a search, in our DFT code, 9 runs (154 atoms): 254 to 543 s each on 8 vCPUs (AMD EPYC).", "rough r²SCAN bands, with their saddles and descents, in our DFT code, 23 runs (154 atoms): 134 to 1,495 s each on 8 vCPUs (AMD EPYC).", "r²SCAN saddle search and single point, in our DFT code, 3 runs (154 atoms): 245 to 308 s each on 8 vCPUs (AMD EPYC).", "single points in HSE06, DD-PBE0, HISS, with the search for lower states, in our DFT code, 6 runs (154 atoms): 35 to 66 s each on one H200.", "HSE06 saddle search and single point, in our DFT code, 3 runs (154 atoms): 29 to 35 s each on one H200.", "r²SCAN relaxation and single point, in our DFT code, 3 runs (154 atoms): 202 to 264 s each on 8 vCPUs (AMD EPYC).", "HSE06 relaxation and single point, in our DFT code, 3 runs (154 atoms): 22 to 35 s each on one H200.", "the whole cell's rough r²SCAN force constants, by finite differences, in our DFT code, 4 runs (154 atoms): 127 to 186 s each on one H200."]}